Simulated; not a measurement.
{"formula": "GdYO3", "space_group": "Pnma", "property": "band gap", "method": {"name": "HSE06, without phonons or spin–orbit coupling", "program": "dft"}, "notes": ["HSE06 with spin–orbit coupling isn't set up here for magnets.", "The remaining notes are on the crystal's structure and ground state.", "r²SCAN can choose the wrong magnetic order, or give one to a crystal that really has none."], "caution": "The crystal's structure or ground state is in some doubt; see the notes after the results.", "structure": {"cell": {"a": 5.936, "b": 8.649, "c": 5.686}, "sites": [["Y", "4c", 0.0511, 0.25, 0.4764], ["Gd", "4a", 0, 0, 0], ["O", "4c", 0.4067, 0.25, 0.6604], ["O", "8d", 0.1904, 0.588, 0.6875]], "relaxed_in": "r²SCAN", "starting_structure": "a guess, made by putting other elements into a known structure and scaling its cell"}, "values": {"band_gap_eV": 5.71, "gap_type": "direct", "valence_top_at": "Γ", "conduction_bottom_at": "Γ", "least_direct_gap_eV": 5.71, "band_gap_with_spin_orbit_eV": null}, "ground_state": {"method": "r²SCAN", "program": "dft", "energy_above_hull_meV_per_atom": 132, "band_gap_eV": 4.71, "magnetic_order": "antiferromagnetic"}, "notes_on_the_results": {"notes": ["The remaining notes are on the crystal's structure and ground state.", "Another structure of this formula, one built by analogy with a form of GdErO₃, in space group C2, lies 128 meV per atom below the crystal."], "on_the_method": {"known_error": "In our tests on crystals other than halides to which it gave 4 to 6 eV, HSE06 missed 14 measured band gaps by 0.4 eV on average, nearly always too narrow, and 28 edges of absorption by as much, either way."}}, "run_times": {"this_property": ["HSE06 single point with band energies (20 atoms, 24 k-points, bands at 4 k-points, spin-polarised): 59 s on 16 vCPUs (AMD EPYC)."]}}